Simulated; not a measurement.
{"material": "Fd-3m SrPd₂(111) on R-3 ZnGeO₃(0001)", "family": "metals on semiconductors and insulators", "design": {"substrate": "ZnGeO3", "film": "SrPd2", "fit": 1}, "method": "One abrupt interface between two stoichiometric slabs in vacuum, at 0 K, with the film strained to the substrate. Indices are on the axes of each space group's standard setting. Each crystal was relaxed beforehand in r²SCAN+rVV10 in VASP. The learned potential PET-MAD ranked its faces and endings, and with D3 chose the arrangement, and but for magnetic metals and some other magnets set the film's thinning and inner displacements and each slab's far face, which DFT holds as they are. r²SCAN+rVV10 in our DFT code (PAW, 480 eV, dipole correction) relaxed up to 6 Å on each side of the interface, and the same atoms of each slab alone, for up to three pairs of endings. The values are those of the pair with the highest work of separation less the cost of its two cuts, which is the potential's less what the bare slabs gain in DFT. Band edges are those of the unstrained bulk crystals in HSE06, plus any spin–orbit shift from r²SCAN in VASP, lined up by the atoms' potentials in each slab's middle, and followed to the interface along any field there.", "check_against_measurements": {"summary": "The barriers were compared with published measurements on 249 pairs, whatever face was measured and with a pair's two barriers related by its measured gap, and were 0.45 eV off for electrons and 0.53 for holes (root mean square), with the largest misses on wide gaps. Their differences between two substrates under one metal beat predicting none, though for electrons only narrowly without the gaps of over 5 eV, but those between two metals on one substrate didn't: they were 0.44 eV off against 0.38, though 70% of those measured at 0.2 eV or more had the right sign. The works were compared with those of 62 pairs, mostly from liquid drops on ceramics or glass and then raised by 28% (the median by which the solid metals' calculated surface energies exceed their liquids' measured surface tensions), and were 0.76 J/m² too high on average, most of all on nitrides, SiC and diamond, and their differences were worse than predicting none (1.04 against 0.54 J/m²). The dipole is unchecked. Where two metals' barriers were calculated to differ by 0.65 eV or more, the measured difference was typically a third of that, so a ranking of metals is the calculation's, and may not hold in real contacts. The 25 electron barriers that were calculated at 0.6 eV or less, with 1.5 eV or more for holes, were 0.5 eV too low on average. About a fifth of the library was added after this comparison: most of its magnets, ordered alloys and semimetals, every crystal of over 24 atoms, and those with Pr, Nd or a noble gas. Eleven electron barriers with those metals, seven of them Cr's, were then 0.77 eV off, or 0.43 without Cr on BN, which was 2.2 eV too low. Three more were stopped unfinished.", "properties": {"electron barrier": {"bar": "missed, with an error in a change of substrate of 0.63 eV, against a bar of 0.40 and 1.31 for predicting no change", "least_change_taken_as_resolved": "0.65 eV"}, "hole barrier": {"bar": "missed, with an error in a change of substrate of 0.80 eV, against a bar of 0.40 and 1.71 for predicting no change", "least_change_taken_as_resolved": "0.8 eV"}}, "failed": {"a barrier's change between two metals on one substrate": "an error of 0.44 eV, against a bar of 0.40 and 0.38 for predicting no change", "work of separation": "an error in a change of 1.04 J/m², against a bar of 0.45 and 0.54 for predicting no change"}}, "known_limit": "Against measurements of liquid metals on crystals with a gap, this method's works of separation did worse than predicting no change. They are those of ideal, clean faces, and can be many times the measured ones, above all on diamond, SiC and nitrides. Our DFT code often warns that a k-mesh, which is shifted off Γ, lacks the crystal's symmetry. For 107 bulk crystals with that warning, the HSE06 gaps were within 0.1 eV of VASP's. Its effect on the slabs is untested.", "warnings": ["Nothing tests how far the two crystals would react in time, or whether this interface could be grown. Other faces, endings or oxygen contents can give very different values."], "caution": "Some of these results are doubtful; see the notes after them.", "substrate": {"formula": "ZnGeO3", "space_group": "R-3", "lattice_lengths_A": [4.965, 4.965, 13.788], "face": "(0001)", "cells_in_the_ending": 1, "outer_planes_before_relaxing": "Zn, O₃ at 0.8 Å, Ge₂ at 1.8 Å, O₃ at 2.9 Å", "on_the_relaxed_bare_face": "each element's outermost atom lies at a depth of 0.0 Å for Zn, 0.3 Å for O and 1.2 Å for Ge", "hse06_gap_eV": 4.46, "r2scan_rvv10_gap_without_spin_orbit_coupling_eV": 3.2, "spin_orbit_coupling_included": true, "bare_ionisation_energy_eV": 7.7, "bare_electron_affinity_eV": 3.24}, "film": {"formula": "SrPd2", "space_group": "Fd-3m", "lattice_lengths_A": [7.834, 7.834, 7.834], "face": "(111)", "cells_in_the_ending": 1, "outer_planes_before_relaxing": "Sr, Pd₃ at 1.7 Å", "on_the_relaxed_bare_face": "each element's outermost atom lies at a depth of 0.0 Å for Sr and 1.6 Å for Pd", "note": "The lattice lengths are the unstrained crystal's, and the bare levels the strained film's.", "bare_work_function_eV": 1.96}, "fit": "3 cells of SrPd₂(111) on 4 of ZnGeO₃(0001), with [1-21] along [1-210], in 85.4 Å² and 214 atoms; the film is strained by +3.5% and +3.5% in the plane and −2.9% along its normal", "values": {"electron_barrier_eV": 0.12, "hole_barrier_eV": 4.34, "work_of_separation_J_per_m2": 1.5, "shortest_distance_across_A": 2.47, "interface_dipole_eV": -1.41}, "standard_errors": {"electron_barrier_eV": 0.2, "hole_barrier_eV": 0.2, "interface_dipole_eV": 0.2}, "definitions": {"electron_barrier_eV": "The substrate's conduction edge less the Fermi level.", "hole_barrier_eV": "The Fermi level less the substrate's valence edge.", "work_of_separation_J_per_m2": "The energy to part the interface into two relaxed slabs, with the film still strained.", "shortest_distance_across_A": "The shortest distance between an atom of the substrate and one of the film.", "interface_dipole_eV": "How far joining raises the film's levels against the substrate's, from where a common vacuum level puts them.", "standard_errors": "Rough allowances for tied endings, a field in a slab, charge in r²SCAN's bands or a semimetal's gap on the k-mesh. They aren't statistical, and leave out the method's own error."}, "search": ["the learned potential PET-MAD, with D3's dispersion, relaxed 32 placings of 2 pairs of endings, and has a work of separation of 1.57 J/m² for this one", "ZnGeO₃ ends, before relaxing and in one cell of its face, in Zn, O₃ at 0.8 Å, Ge₂ at 1.8 Å, O₃ at 2.9 Å", "SrPd₂ ends, before relaxing and in one cell of its face, in Sr, Pd₃ at 1.7 Å"], "other_endings": ["in the same DFT with SrPd₂ ending in Pd, Sr at 0.6 Å, Pd₃ at 2.3 Å, which ranks 0.10 J/m² behind: electron barrier −0.04 eV, hole barrier 4.50 eV, dipole −0.37 eV and work of separation 1.40 J/m², with a bare work function of 2.83 eV for SrPd₂ and Pd–O nearest across (its joined cell's furthest atom, of Zn, moved 1.40 Å; less sure, for charge in r²SCAN's own bands, a negative barrier and a rearranged joined cell)"], "bonding": "shortest distance across 2.47 Å (Sr–O, the film's atom first); contacts within 1.17 times their covalent radii and 0.7 Å of both atoms' shortest: Sr–O 10.5 per nm² at 2.47–2.61 Å, Pd–Zn 3.5 per nm² at 2.53–2.55 Å, Sr–Zn 8.2 per nm² at 2.94–3.08 Å, Sr–Ge 2.3 per nm² at 3.10–3.22 Å", "structure": {"cell_A": [[9.931, 0.0, 0.0], [-4.965, 8.6, 0.0], [0.0, 0.0, 44.8]], "symbols": "Zn O O O Ge Ge O O O Zn Zn O O O Ge Ge O O O Zn Zn O O O Ge Ge O O O Zn Zn O O O Ge Ge O O O Zn Zn O O O Ge Ge O O O Zn Zn O O O Ge Ge O O O Zn Zn O O O Ge Ge O O O Zn Zn O O O Ge Ge O O O Zn Zn O O O Ge Ge O O O Zn Zn O O O Ge Ge O O O Zn Zn O O O Ge Ge O O O Zn Zn O O O Ge Ge O O O Zn Zn O O O Ge Ge O O O Zn Zn O O O Ge Ge O O O Zn Zn O O O Ge Ge O O O Zn Zn O O O Ge Ge O O O Zn Pd Sr Pd Pd Pd Sr Pd Sr Pd Pd Pd Sr Pd Sr Pd Pd Pd Sr Pd Sr Pd Pd Pd Sr Pd Sr Pd Pd Pd Sr Pd Sr Pd Pd Pd Sr Pd Sr Pd Pd Pd Sr Pd Sr Pd Pd Pd Sr Pd Sr Pd Pd Pd Sr", "substrate_atoms": 160, "positions_from_the_learned_potential_A": [[2.48, 4.3, 7.1], [1.58, 2.68, 7.38], [4.01, 1.6, 7.38], [1.86, 0.02, 7.38], [-0.0, 2.87, 8.34], [2.48, 1.43, 8.5], [0.87, 1.6, 9.49], [-1.53, 2.75, 9.49], [0.67, 4.25, 9.49], [2.48, 4.3, 10.31], [0.0, 2.87, 11.21], [4.11, 1.25, 11.99], [1.51, 0.12, 11.99], [1.83, 2.93, 11.99], [2.48, 1.43, 12.9], [2.48, 4.3, 13.2], [3.34, 0.19, 14.11], [0.97, 1.31, 14.11], [3.13, 2.8, 14.11], [-0.0, 2.87, 14.89], [2.48, 1.43, 15.81], [-0.86, 4.11, 16.59], [1.51, 2.99, 16.59], [-0.65, 1.5, 16.59], [0.0, 0.0, 17.5], [-0.0, 2.87, 17.8], [-1.62, 3.05, 18.7], [0.97, 4.18, 18.7], [0.65, 1.37, 18.7], [2.5, 1.45, 19.44], [2.46, 4.29, 20.41], [1.6, 2.67, 21.24], [3.96, 1.54, 21.17], [1.72, 0.01, 21.32], [-0.01, 2.88, 22.2], [2.49, 1.42, 22.39], [0.86, 1.58, 23.35], [8.33, 2.74, 23.33], [0.64, 4.29, 23.33], [5.0, 8.49, 22.78], [0.0, 8.6, 7.1], [-0.91, 6.98, 7.38], [1.53, 5.9, 7.38], [-0.62, 4.32, 7.38], [-2.48, 7.17, 8.34], [-0.0, 5.73, 8.5], [-1.62, 5.9, 9.49], [-4.01, 7.05, 9.49], [-1.82, 8.55, 9.49], [0.0, 8.6, 10.31], [-2.48, 7.17, 11.21], [1.62, 5.55, 11.99], [-0.97, 4.42, 11.99], [-0.65, 7.23, 11.99], [0.0, 5.73, 12.9], [-0.0, 8.6, 13.2], [0.86, 4.49, 14.11], [-1.51, 5.61, 14.11], [0.65, 7.1, 14.11], [-2.48, 7.17, 14.89], [0.0, 5.73, 15.81], [-3.34, 8.41, 16.59], [-0.97, 7.29, 16.59], [-3.13, 5.8, 16.59], [-2.48, 4.3, 17.5], [-2.48, 7.17, 17.8], [-4.11, 7.35, 18.7], [-1.51, 8.48, 18.7], [-1.83, 5.67, 18.7], [-0.0, 5.73, 19.37], [-0.0, 8.56, 20.42], [-0.92, 6.96, 21.19], [1.53, 5.87, 21.19], [-0.65, 4.31, 21.18], [-2.47, 7.12, 22.27], [-0.01, 5.71, 22.25], [-1.55, 5.84, 23.33], [5.93, 6.93, 23.39], [-1.79, 8.56, 23.3], [7.38, 4.38, 24.23], [-2.48, 4.3, 7.1], [6.54, 2.68, 7.38], [8.98, 1.6, 7.38], [6.82, 0.02, 7.38], [4.96, 2.87, 8.34], [7.45, 1.43, 8.5], [5.83, 1.6, 9.49], [3.43, 2.75, 9.49], [5.63, 4.25, 9.49], [7.45, 4.3, 10.31], [4.97, 2.87, 11.21], [9.07, 1.25, 11.99], [6.47, 0.12, 11.99], [6.8, 2.93, 11.99], [7.45, 1.43, 12.9], [7.45, 4.3, 13.2], [8.31, 0.19, 14.11], [5.94, 1.31, 14.11], [8.1, 2.8, 14.11], [4.97, 2.87, 14.89], [7.45, 1.43, 15.81], [4.11, 4.11, 16.59], [6.47, 2.99, 16.59], [4.32, 1.5, 16.59], [4.97, 0.0, 17.5], [4.97, 2.87, 17.8], [3.34, 3.05, 18.7], [5.94, 4.18, 18.7], [5.62, 1.37, 18.7], [7.43, 1.45, 19.42], [7.44, 4.31, 20.41], [6.56, 2.65, 21.17], [8.99, 1.51, 21.27], [6.78, 0.01, 21.26], [4.94, 2.85, 22.09], [7.39, 1.43, 22.34], [5.8, 1.58, 23.3], [3.41, 2.75, 23.3], [5.62, 4.2, 23.31], [-0.01, 8.59, 24.2], [-4.96, 8.6, 7.1], [4.06, 6.98, 7.38], [6.5, 5.9, 7.38], [4.34, 4.32, 7.38], [2.48, 7.17, 8.34], [4.97, 5.73, 8.5], [3.35, 5.9, 9.49], [0.95, 7.05, 9.49], [3.15, 8.55, 9.49], [4.97, 8.6, 10.31], [2.48, 7.17, 11.21], [6.59, 5.55, 11.99], [3.99, 4.42, 11.99], [4.32, 7.23, 11.99], [4.97, 5.73, 12.9], [4.97, 8.6, 13.2], [5.82, 4.49, 14.11], [3.46, 5.61, 14.11], [5.62, 7.1, 14.11], [2.48, 7.17, 14.89], [4.97, 5.73, 15.81], [1.62, 8.41, 16.59], [3.99, 7.29, 16.59], [1.83, 5.8, 16.59], [2.48, 4.3, 17.5], [2.48, 7.17, 17.8], [0.86, 7.35, 18.7], [3.46, 8.48, 18.7], [3.13, 5.67, 18.7], [4.97, 5.71, 19.46], [9.92, 0.0, 20.22], [4.11, 7.07, 21.33], [6.48, 5.84, 21.24], [4.31, 4.35, 21.18], [2.45, 7.13, 22.27], [4.96, 5.68, 22.4], [3.34, 5.83, 23.31], [0.88, 6.99, 23.34], [8.09, 0.0, 23.38], [2.44, 4.28, 24.2], [6.58, 5.77, 37.7], [3.27, 5.78, 37.44], [5.75, 1.49, 35.62], [5.74, 4.33, 35.62], [3.29, 2.9, 35.62], [3.27, 5.77, 34.01], [4.92, 2.9, 33.46], [6.58, 5.77, 32.98], [4.1, 4.34, 31.3], [4.1, 7.2, 31.3], [6.58, 2.9, 31.3], [6.58, 5.76, 29.61], [3.27, 5.76, 29.1], [4.85, 2.92, 28.62], [2.36, 7.25, 27.0], [2.53, 4.43, 26.79], [4.99, 5.72, 26.96], [4.91, 2.86, 25.29], [6.58, 0.03, 37.7], [3.27, 0.04, 37.44], [0.78, 4.36, 35.62], [0.77, 7.19, 35.62], [-1.68, 5.77, 35.62], [3.27, 0.04, 34.01], [-0.04, 5.77, 33.46], [6.58, 0.04, 32.98], [-0.87, 7.21, 31.3], [4.1, 1.47, 31.3], [1.61, 5.77, 31.3], [6.6, 0.04, 29.69], [3.28, 0.03, 29.1], [-0.03, 5.85, 28.64], [2.43, 1.56, 26.99], [-2.52, 7.13, 26.97], [4.8, 0.0, 26.79], [-0.02, 5.76, 25.34], [1.61, 2.9, 37.7], [8.23, 2.91, 37.44], [5.75, 7.22, 35.62], [0.77, 1.46, 35.62], [8.25, 0.04, 35.62], [8.23, 2.9, 34.01], [9.89, 0.04, 33.46], [1.61, 2.91, 32.98], [9.06, 1.47, 31.3], [-0.87, 4.33, 31.3], [1.61, 0.04, 31.3], [1.61, 2.88, 29.69], [8.21, 2.93, 29.12], [4.94, 8.59, 28.43], [7.45, 4.24, 26.81], [7.08, 1.45, 27.16], [0.14, 3.18, 27.18], [-0.76, 1.36, 25.19]], "relaxed_positions_A": [[2.48, 4.3, 7.1], [1.58, 2.68, 7.38], [4.01, 1.6, 7.38], [1.86, 0.02, 7.38], [-0.0, 2.87, 8.34], [2.48, 1.43, 8.5], [0.87, 1.6, 9.49], [-1.53, 2.75, 9.49], [0.67, 4.25, 9.49], [2.48, 4.3, 10.31], [0.0, 2.87, 11.21], [4.11, 1.25, 11.99], [1.51, 0.12, 11.99], [1.83, 2.93, 11.99], [2.48, 1.43, 12.9], [2.48, 4.3, 13.2], [3.34, 0.19, 14.11], [0.97, 1.31, 14.11], [3.13, 2.8, 14.11], [0.0, 2.87, 14.89], [2.48, 1.43, 15.81], [-0.86, 4.11, 16.59], [1.51, 2.99, 16.59], [-0.65, 1.5, 16.59], [0.0, 0.0, 17.5], [0.0, 2.87, 17.8], [-1.62, 3.05, 18.7], [0.97, 4.18, 18.7], [0.65, 1.37, 18.7], [2.5, 1.45, 19.49], [2.45, 4.29, 20.46], [1.59, 2.66, 21.23], [3.96, 1.55, 21.16], [1.72, 0.01, 21.31], [-0.02, 2.88, 22.2], [2.49, 1.42, 22.41], [0.85, 1.58, 23.34], [8.33, 2.75, 23.3], [0.64, 4.29, 23.31], [5.0, 8.48, 22.86], [0.0, 8.6, 7.1], [-0.91, 6.98, 7.38], [1.53, 5.9, 7.38], [-0.62, 4.32, 7.38], [-2.48, 7.17, 8.34], [-0.0, 5.73, 8.5], [-1.62, 5.9, 9.49], [-4.01, 7.05, 9.49], [-1.82, 8.55, 9.49], [0.0, 8.6, 10.31], [-2.48, 7.17, 11.21], [1.62, 5.55, 11.99], [-0.97, 4.42, 11.99], [-0.65, 7.23, 11.99], [0.0, 5.73, 12.9], [0.0, 8.6, 13.2], [0.86, 4.49, 14.11], [-1.51, 5.61, 14.11], [0.65, 7.1, 14.11], [-2.48, 7.17, 14.89], [0.0, 5.73, 15.81], [-3.34, 8.41, 16.59], [-0.97, 7.29, 16.59], [-3.13, 5.8, 16.59], [-2.48, 4.3, 17.5], [-2.48, 7.17, 17.8], [-4.11, 7.35, 18.7], [-1.51, 8.48, 18.7], [-1.83, 5.67, 18.7], [-0.0, 5.73, 19.42], [-0.0, 8.57, 20.47], [-0.92, 6.96, 21.17], [1.52, 5.88, 21.18], [-0.64, 4.32, 21.16], [-2.47, 7.12, 22.26], [-0.01, 5.71, 22.26], [-1.55, 5.84, 23.31], [5.94, 6.92, 23.38], [-1.78, 8.56, 23.28], [7.34, 4.46, 24.31], [-2.48, 4.3, 7.1], [6.54, 2.68, 7.38], [8.98, 1.6, 7.38], [6.82, 0.02, 7.38], [4.96, 2.87, 8.34], [7.45, 1.43, 8.5], [5.83, 1.6, 9.49], [3.43, 2.75, 9.49], [5.63, 4.25, 9.49], [7.45, 4.3, 10.31], [4.97, 2.87, 11.21], [9.07, 1.25, 11.99], [6.47, 0.12, 11.99], [6.8, 2.93, 11.99], [7.45, 1.43, 12.9], [7.45, 4.3, 13.2], [8.31, 0.19, 14.11], [5.94, 1.31, 14.11], [8.1, 2.8, 14.11], [4.97, 2.87, 14.89], [7.45, 1.43, 15.81], [4.11, 4.11, 16.59], [6.47, 2.99, 16.59], [4.32, 1.5, 16.59], [4.97, 0.0, 17.5], [4.97, 2.87, 17.8], [3.34, 3.05, 18.7], [5.94, 4.18, 18.7], [5.62, 1.37, 18.7], [7.43, 1.44, 19.47], [7.44, 4.31, 20.45], [6.55, 2.65, 21.15], [8.98, 1.52, 21.24], [6.78, 0.02, 21.24], [4.94, 2.84, 22.11], [7.39, 1.44, 22.35], [5.79, 1.58, 23.29], [3.41, 2.75, 23.3], [5.61, 4.2, 23.3], [-0.0, 8.59, 24.25], [-4.96, 8.6, 7.1], [4.06, 6.98, 7.38], [6.5, 5.9, 7.38], [4.34, 4.32, 7.38], [2.48, 7.17, 8.34], [4.97, 5.73, 8.5], [3.35, 5.9, 9.49], [0.95, 7.05, 9.49], [3.15, 8.55, 9.49], [4.97, 8.6, 10.31], [2.48, 7.17, 11.21], [6.59, 5.55, 11.99], [3.99, 4.42, 11.99], [4.32, 7.23, 11.99], [4.97, 5.73, 12.9], [4.97, 8.6, 13.2], [5.82, 4.49, 14.11], [3.46, 5.61, 14.11], [5.62, 7.1, 14.11], [2.48, 7.17, 14.89], [4.97, 5.73, 15.81], [1.62, 8.41, 16.59], [3.99, 7.29, 16.59], [1.83, 5.8, 16.59], [2.48, 4.3, 17.5], [2.48, 7.17, 17.8], [0.86, 7.35, 18.7], [3.46, 8.48, 18.7], [3.13, 5.67, 18.7], [4.97, 5.71, 19.5], [9.91, 0.0, 20.25], [4.11, 7.07, 21.31], [6.47, 5.84, 21.22], [4.31, 4.35, 21.16], [2.44, 7.14, 22.28], [4.95, 5.67, 22.41], [3.33, 5.82, 23.29], [0.88, 7.0, 23.33], [8.09, 0.0, 23.37], [2.43, 4.27, 24.25], [6.58, 5.76, 37.73], [3.27, 5.77, 37.47], [5.75, 1.48, 35.66], [5.74, 4.32, 35.66], [3.29, 2.9, 35.66], [3.27, 5.76, 34.04], [4.93, 2.9, 33.5], [6.58, 5.77, 33.02], [4.1, 4.33, 31.34], [4.1, 7.19, 31.34], [6.58, 2.9, 31.34], [6.59, 5.75, 29.64], [3.27, 5.75, 29.13], [4.86, 2.92, 28.67], [2.37, 7.25, 27.03], [2.53, 4.44, 26.79], [5.0, 5.69, 27.0], [4.91, 2.87, 25.32], [6.58, 0.03, 37.73], [3.27, 0.03, 37.47], [0.79, 4.35, 35.66], [0.78, 7.18, 35.66], [-1.67, 5.76, 35.66], [3.27, 0.03, 34.04], [-0.04, 5.76, 33.5], [6.58, 0.03, 33.02], [-0.86, 7.2, 31.34], [4.1, 1.46, 31.34], [1.62, 5.76, 31.34], [6.6, 0.02, 29.73], [3.28, 0.02, 29.13], [-0.02, 5.84, 28.68], [2.43, 1.56, 27.02], [-2.51, 7.11, 26.99], [4.79, 0.01, 26.8], [-0.01, 5.77, 25.36], [1.62, 2.89, 37.73], [8.24, 2.9, 37.47], [5.75, 7.21, 35.66], [0.78, 1.45, 35.66], [8.26, 0.03, 35.66], [8.24, 2.9, 34.04], [9.89, 0.03, 33.5], [1.62, 2.9, 33.02], [9.07, 1.46, 31.34], [-0.86, 4.33, 31.34], [1.62, 0.03, 31.34], [1.62, 2.88, 29.73], [8.22, 2.92, 29.15], [4.95, 8.58, 28.47], [7.47, 4.22, 26.82], [7.08, 1.44, 27.19], [0.15, 3.18, 27.2], [-0.8, 1.42, 25.22]], "largest_force_eV_per_A": 0.077}, "notes_on_the_results": {"warnings": ["The Fermi level has reached r²SCAN's own conduction band, whose carriers hold it back, so the barriers are less sure. The edges are read just behind the relaxed atoms.", "The joined cell has rearranged, moving an atom of Zn in ZnGeO₃ by 1.2 Å and an atom of Sr in SrPd₂ by 1.6 Å, and another search could end elsewhere."]}, "run_times": ["structure search with the learned potential PET-MAD and D3 (214 atoms): 894 s on 16 vCPUs (AMD EPYC).", "r²SCAN+rVV10 potentials and edges of a bulk crystal in our DFT code (10 atoms): 5 s on 16 vCPUs (AMD EPYC).", "HSE06 band edges of a bulk crystal in our DFT code (10 atoms): 26 s on 16 vCPUs (Intel Xeon).", "r²SCAN+rVV10 relaxation of a slab in our DFT code, 2 runs (160 to 214 atoms): 69 to 530 s each on 16 vCPUs (AMD EPYC).", "r²SCAN+rVV10 single point of a slab in our DFT code (214 atoms): 270 s on 60 vCPUs (AMD EPYC).", "r²SCAN+rVV10 single point of a slab in our DFT code (160 atoms): 209 s on 16 vCPUs (Intel Xeon).", "r²SCAN+rVV10 relaxation of a slab in our DFT code, 3 runs (54 to 214 atoms): 136 to 2,879 s each on 16 vCPUs (AMD EPYC).", "r²SCAN+rVV10 single point of a slab in our DFT code, 2 runs (54 atoms): 213 to 270 s each on 16 vCPUs (AMD EPYC).", "r²SCAN+rVV10 single point of a slab in our DFT code (214 atoms): 2,258 s on 60 vCPUs (Intel Xeon)."]}